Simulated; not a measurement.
{"property": "segregation of a dopant, solute or vacancy to a planar fault", "host": "Ru", "host_structure": "fcc", "fault": "intrinsic stacking fault on (1 1 1)", "guest": "interstitial B", "series": ["Interstitials at the intrinsic stacking fault on (1 1 1) in fcc Ru"], "definition": "A segregation energy is that of the cell with the guest at a site, less that with it at the reference, 10.9 Å from the fault's middle. A negative one means that the fault binds the guest.", "method": "r²SCAN in VASP 6.6.1, with plane waves and PAW, in a fixed periodic cell of 132 sites, in which the faults lie 24 Å apart and the guest 9.3 Å from its images. The learned potential PET-MAD, which knows no charge, relaxed 12 starts, in the empty spheres near the fault and far from it. r²SCAN relaxed every atom from 4 starts, among them the potential's lowest forms, with no shake to break a start's symmetry. It took the PAW files Ru and B, and our own optimiser moved the atoms. Any Bader charges are critic2's, on VASP's grid, and any moments are within the PAW spheres. The plane waves had a cutoff of 400 eV, with Gaussian smearing of 0.2 eV, and energies are taken to zero width. It was relaxed on 4×4×1 k-points, and its energy is on 7×7×2. Each final structure was run with and without spin, on the coarser mesh, and the lower state kept. PBEsol and RPBE repeated the main sites as single points on r²SCAN's structures, at 400 and 400 eV. The structures were scaled by 0.993 for PBEsol and 1.009 for RPBE, which brings the pure host to that functional's own volume. There is no spin–orbit coupling, and no vibration or temperature. Neighbours are listed out to 3.27 Å, or to 1.22 times the nearest one's distance if that is more. The clean fault's and the perfect crystal's values are from smaller cells, with their own meshes and cutoffs.", "known_errors": "These segregation energies haven't been checked against measurements. Wider or longer cells, or denser k-meshes, moved the energies of ten substitutional solutes in nonmagnetic elemental metals by 0.005 eV (5%) on average, and at most by 0.02. Larger cells weren't tried in compounds. A search with three times the starts and no symmetry changed one of 13 cases drawn at random, none of them an interstitial, by over 0.01 eV. That was Ni in TiN, by 0.06, which can leave its site in several directions. A metal's expansion is an estimate, corrected by the finer mesh's stress and a guessed stiffness, and can differ by 0.05 Å from its relaxed structure's. Any checks and tests that are quoted were made in another program, our DFT code, on like cells. On six nonmagnetic solutes in metals, the two programs' segregation energies differed on average by 0.005 eV (6%) in r²SCAN, and 0.006 (9%) in PBEsol and RPBE.", "segregation_energy_on_the_lowest_site_found_in_the_fault's_own_layers_eV": {"r2SCAN": 0.931, "PBEsol": 0.912, "RPBE": 0.852}, "agreement": "The methods agree on the sign. They span 0.079, or 9% of their mean size.", "lowest_site_near_the_fault": {"height_ang": -4.35, "segregation_energy_eV": {"r2SCAN": 0.082, "PBEsol": 0.072, "RPBE": 0.071}}, "sites": [{"height_ang": 0.0, "segregation_energy_eV": {"r2SCAN": 1.87}, "r2SCAN": {"neighbours_ang": "6 Ru at 2.007", "bader_charge_e": 0.0, "segregation_on_the_coarser_mesh_eV": 1.887}}, {"height_ang": -2.29, "segregation_energy_eV": {"r2SCAN": 0.931, "PBEsol": 0.912, "RPBE": 0.852}, "r2SCAN": {"neighbours_ang": "3 Ru at 2.004, 3 Ru at 2.072, 1 Ru at 3.193, 3 Ru at 3.261", "bader_charge_e": 0.0, "segregation_on_the_coarser_mesh_eV": 0.986}}, {"height_ang": -4.35, "segregation_energy_eV": {"r2SCAN": 0.082, "PBEsol": 0.072, "RPBE": 0.071}, "r2SCAN": {"neighbours_ang": "3 Ru at 2.042, 3 Ru at 2.056", "bader_charge_e": 0.0, "segregation_on_the_coarser_mesh_eV": 0.104}}, {"height_ang": -10.88, "role": "the reference", "stands_at_eV": 0.0, "r2SCAN": {"neighbours_ang": "6 Ru at 2.050", "bader_charge_e": 0.0}}], "relaxation_volume_at_the_reference_from_the_cell's_pressure_r2SCAN_ang3": 8.6, "clean_fault_r2SCAN": {"energy_mJ_per_m2": -605, "expansion_along_the_normal_ang": -0.1, "volume_for_each_site_ang3": 13.51}, "perfect_crystal_r2SCAN": {"space_group": "Fm-3m (225)", "unstrained_cell_to_which_the_indices_refer": {"a_ang": 3.786, "b_ang": 3.786, "c_ang": 3.786, "alpha": 90.0, "beta": 90.0, "gamma": 90.0}, "bulk_modulus_at_fixed_shape_and_sites_GPa": 333}, "structures_r2SCAN": {"about": "The atoms are those nearest the guest, in Å from it, with z along the fault's normal.", "cell_ang": [[8.031, -4.637, 0.0], [0.0, 9.273, 0.0], [0.0, 0.0, 23.945]], "at_a_height_of_-2.29_ang": ["B 0.000 0.000 0.000", "Ru -1.474 -0.851 -1.059", "Ru 1.474 -0.851 -1.059", "Ru 0.000 1.702 -1.059", "Ru 1.403 0.810 1.292", "Ru 0.000 -1.620 1.292", "Ru -1.403 0.810 1.292", "Ru 0.000 0.000 -3.193", "Ru 2.699 1.558 -0.959", "Ru 0.000 -3.117 -0.959", "Ru -2.699 1.558 -0.959", "Ru -2.689 -1.553 1.241", "Ru 2.689 -1.553 1.241", "Ru 0.000 3.105 1.241", "Ru -1.347 -0.778 3.365", "Ru 1.347 -0.778 3.365", "Ru 0.000 1.556 3.365", "Ru 1.361 2.310 -3.160", "Ru 2.682 0.024 -3.160", "Ru -1.320 -2.334 -3.160", "Ru 1.320 -2.334 -3.160", "Ru -2.682 0.024 -3.160", "Ru -1.361 2.310 -3.160", "Ru 2.688 -3.096 -0.924", "Ru -1.337 3.876 -0.924", "Ru 2.677 3.083 1.235", "Ru 4.009 0.777 1.235", "Ru -1.331 -3.860 1.235", "Ru 1.331 -3.860 1.235", "Ru -4.009 0.777 1.235"], "at_the_reference": ["B 0.000 0.000 0.000", "Ru -1.445 -0.834 -1.191", "Ru 1.445 0.834 1.190", "Ru 0.000 1.668 -1.191", "Ru 1.445 -0.834 -1.191", "Ru 0.000 -1.669 1.190", "Ru -1.445 0.834 1.190", "Ru -2.695 -1.556 1.108", "Ru 2.695 -1.556 1.108", "Ru 0.000 3.112 1.108", "Ru 2.696 1.557 -1.107", "Ru 0.000 -3.114 -1.107", "Ru -2.696 1.557 -1.107", "Ru 0.000 0.000 -3.317", "Ru 0.000 0.000 3.324", "Ru 2.682 3.085 1.086", "Ru 4.012 0.780 1.086", "Ru -1.331 -3.865 1.086", "Ru 1.331 -3.865 1.086", "Ru -4.012 0.780 1.086", "Ru -2.682 3.085 1.086", "Ru 4.014 -0.777 -1.084", "Ru -2.680 -3.088 -1.084", "Ru -1.334 3.865 -1.084", "Ru 1.334 3.865 -1.084", "Ru 2.680 -3.088 -1.084", "Ru -4.014 -0.777 -1.084", "Ru 1.358 2.310 -3.293", "Ru 2.680 0.021 -3.293", "Ru -1.322 -2.332 -3.293"]}, "run_times": ["r²SCAN relaxation of the perfect crystal, in VASP (1 atoms): 294 s on 16 vCPUs (AMD EPYC).", "r²SCAN relaxation of a fault, with single points of it and of the perfect crystal, in VASP (11 atoms): 1,839 s on 32 vCPUs (AMD EPYC).", "a search of a guest's sites and forms on the learned potential PET-MAD (132 atoms): 93 s on 16 vCPUs (AMD EPYC).", "r²SCAN runs of the wide cell without a guest, in VASP, 2 runs (132 atoms): 3,059 to 8,462 s each on 32 vCPUs (AMD EPYC).", "r²SCAN relaxation and single point of a guest at one site, in VASP, 4 runs (133 atoms): 5,816 to 14,713 s each on 32 vCPUs (AMD EPYC, Intel Xeon).", "PBEsol search for the perfect crystal's volume, in VASP (1 atoms): 49 s on 16 vCPUs (AMD EPYC).", "PBEsol single points on r²SCAN's structures, in VASP, 3 runs (133 atoms): 2,924 to 3,884 s each on 32 vCPUs (AMD EPYC).", "RPBE search for the perfect crystal's volume, in VASP (1 atoms): 65 s on 16 vCPUs (AMD EPYC).", "RPBE single points on r²SCAN's structures, in VASP, 3 runs (133 atoms): 3,438 to 4,264 s each on 32 vCPUs (AMD EPYC)."]}